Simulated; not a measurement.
{"property": "binding of a point defect to a dislocation", "host": "Ir", "host_structure": "fcc", "dislocation": "1/2⟨110⟩ edge dislocation", "burgers_vector": "1/2⟨110⟩, 2.71 Å long", "line": "⟨112⟩", "glide_plane": "{111}", "defect": "Cr in place of Ir", "series": ["Substitutes for Ir, and its vacancy, at the 1/2⟨110⟩ edge dislocation in Ir, by defect", "Cr in place of Ir at the dislocations of Ir, by dislocation", "Substitutional Cr at the 1/2⟨110⟩ edge dislocation in fcc elements, by host"], "definition": "The defect's energy in the perfect crystal less that at its best place found at the core, each over the same cell without it, so that a positive value means attraction. The defect is defined by the atoms added and removed, and may take any shape.", "cell": "A periodic cell of 744 atoms, 9.4 Å long along the line, has two straight dislocations of opposite sign. Each lies 24 Å from the nearest other, and the cell was strained to cancel its mean normal stresses across the line, which leaves shear stresses of up to 1.7 GPa. Like dislocations repeat every 42 Å on a glide plane, which makes a split or spread core narrower than a lone one. One dislocation takes the defect.", "method": "Plane-wave PAW DFT in our DFT code, at 0 K, with no vibrations or spin–orbit coupling. Every run has a cutoff of 330 eV (the middle of its fade, and below the program's default for many elements), with our DFT code's larger frozen core for Ir, and Gaussian smearing of 0.25 eV. PBEsol relaxed the structures, at its own lattice. The values in r²SCAN and RPBE are single points on those, scaled to each one's own volume. Each supercell's energy follows our DFT code's search for lower electronic states, magnetic ones included. The reference is a perfect supercell of 288 atoms with the same length along the line. Forces are under 0.02 eV/Å, with the atoms over 11 Å across the line from the defect held, on a 1×1×2 k-mesh that is shifted by a quarter step. Half-shifted meshes of 1×2×6 and 3×3×7 in the two cells, run from the same moments with no new search, change PBEsol's binding by -0.04 eV, which is added to each method's value. They also decide between places within 0.08 eV.", "search": "At the core the learned potential PET-OMat made 47 relaxations, from unlike sites and from random leaps. DFT relaxed 6 structures: the lowest of those and some sites picked for their strain or bonding. The perfect crystal was searched likewise, with 1 in DFT.", "known_errors": "This kind of calculation narrowly missed its check against measurements. r²SCAN gave 9 of 13 bindings within a factor of 1.5 (median error 18%), while H in Al, N in Fe, O in Ta and Ag in Al were 36 to 70% too weak. Differences between like cases had 13 of 16 signs right, but a median error of 53%, where 50% was allowed. That covers only the hosts Al, Fe, Ni, Cu, Ag, Ta and W. In a test with embedded-atom potentials, this cell bound a vacancy 16% more strongly in Al and 26% more strongly in Cu than a cell over twice as wide. In 5 DFT repeats, a line at least half as long again changed the binding by 0.015 eV (3%) on average. In 11 random cases, a search twice as wide and from another seed changed none by over 0.03 eV (3%). On nine bindings in Al, Cu, Mo and W, eight of them in smaller cells, r²SCAN in VASP differed by 0.012 eV (2%) on average, and by at most 0.035 eV (9%). On 27 in Al, Nb and Ta it differed by 0.029 eV (4%) on average, and most for Fe, whose moments differed too: by 0.12 eV (14%) in Ta, and by 0.23 eV in Nb, where our DFT code found no binding. In 58 tests of r²SCAN, PBEsol and RPBE on small cells, these settings gave forces within 0.5% of those at 600 eV with the default cores.", "binding_energy_eV": {"PBEsol": 0.29, "r²SCAN": 0.24, "RPBE": 0.24}, "agreement": "All find attraction. They span 0.05 eV, or 19% of their mean size.", "by_place": {"about": "PBEsol's binding at each unlike place that it relaxed, on the relaxations' mesh, plus the finer meshes' change of the best place's binding. So the other rows can be 0.1 eV off.", "columns": ["x from the core's middle (Å)", "y", "the clean site's volume (% over the crystal's)", "nearest atoms", "binding (eV)"], "rows": [[-0.2, -3.2, -2.9, "12 Ir at 2.55–2.71 Å", 0.29], [3.7, -3.2, -3.4, "12 Ir at 2.55–2.70 Å", 0.27], [-0.2, -0.9, -1.9, "12 Ir at 2.52–2.80 Å", 0.25], [-4.1, -1.0, -2.1, "11 Ir at 2.50–2.72 Å", 0.14], [18.2, -0.3, 0.0, "12 Ir at 2.66–2.68 Å", -0.02, "between the dislocations"], [-3.0, 1.3, 8.3, "12 Ir at 2.54–3.09 Å", -0.09]]}, "structures_in_PBEsol": {"about": "Of the main states. Atoms are given in Å from the guest, with z along the line, and at the core y normal to {111}. The crystal's nearest neighbours are 2.71 Å apart. A Löwdin charge depends on its basis, and suits only a comparison of the two places.", "clean_core": {"atoms_unlike_the_crystal's_by_common_neighbour_analysis_in_4.69_ang_of_line": {"hcp": 8, "other": 9}}, "at_the_core": {"ang_from_the_core's_middle": 3.2, "side": "the extra half-plane's (compressed)", "clean_site's_Voronoi_volume_percent_over_the_crystal's": -2.9, "nearest_atoms": "12 Ir at 2.55–2.71 Å", "ang_off_its_site": 0.03, "host_atoms_that_moved_over_0.3_bonds": 0, "Lowdin_charge_e": 0.29, "moment_added_to_the_cell_muB": 0.0, "atoms": ["Cr 0.00 0.00 0.00", "Ir 2.55 -0.03 0.01", "Ir -2.55 -0.02 0.01", "Ir -1.27 2.17 0.70", "Ir 1.28 2.17 0.70", "Ir -1.28 -0.03 -2.31", "Ir 1.28 -0.04 -2.31", "Ir 1.28 -0.03 2.31", "Ir -1.28 -0.02 2.32", "Ir 1.29 -2.23 -0.76", "Ir -1.31 -2.22 -0.76", "Ir 0.00 2.16 -1.62", "Ir -0.01 -2.23 1.55", "Ir -2.56 2.21 -1.62", "Ir 2.57 2.20 -1.62", "Ir 0.00 2.23 3.04", "Ir 2.62 -2.24 1.58", "Ir -2.63 -2.23 1.58", "Ir -0.01 -2.25 -3.12"]}, "in_the_perfect_crystal": {"nearest_atoms": "12 Ir at 2.67 Å", "ang_off_its_site": 0.0, "host_atoms_that_moved_over_0.3_bonds": 0, "Lowdin_charge_e": 0.29, "moment_added_to_the_cell_muB": 0.0, "atoms": ["Cr 0.00 0.00 0.00", "Ir 2.67 0.00 0.00", "Ir -2.67 0.00 0.00", "Ir 1.33 0.00 2.31", "Ir 0.00 -2.18 1.54", "Ir -1.33 0.00 -2.31", "Ir 0.00 2.18 -1.54", "Ir 1.34 -2.18 -0.77", "Ir -1.34 2.18 0.77", "Ir -1.33 0.00 2.31", "Ir 1.33 0.00 -2.31", "Ir -1.33 -2.18 -0.77", "Ir 1.33 2.18 0.77", "Ir 2.70 -2.21 1.56", "Ir -2.70 2.21 -1.56", "Ir -2.70 -2.21 1.56", "Ir 2.70 2.21 -1.56", "Ir 0.00 2.21 3.13", "Ir 0.00 -2.21 -3.13"]}}, "run_times": ["PBEsol relaxation of the host alone in the dipole's cell, with a search for lower electronic states, in our DFT code (744 atoms): 332 s on one H200.", "a search of a defect's sites and shapes, with the learned potential PET-OMat, 2 runs (288 to 744 atoms): 53 to 87 s each on 16 vCPUs (AMD EPYC).", "PBEsol relaxation of the defect in the dipole's cell, with a search for lower electronic states, in our DFT code, 6 runs (744 atoms): 346 to 418 s each on one H100.", "PBEsol single point of the host alone in the dipole's cell, on a finer mesh, in our DFT code (744 atoms): 140 s on one H100.", "PBEsol single point of the defect in the dipole's cell, on a finer mesh, in our DFT code, 3 runs (744 atoms): 109 to 141 s each on one H100.", "r²SCAN single point of the defect in the dipole's cell, with a search for lower electronic states, in our DFT code (744 atoms): 267 s on one H100.", "r²SCAN single point of the host alone in the dipole's cell, with a search for lower electronic states, in our DFT code (744 atoms): 437 s on one H100.", "RPBE single point of the defect in the dipole's cell, with a search for lower electronic states, in our DFT code (744 atoms): 304 s on one H100.", "RPBE single point of the host alone in the dipole's cell, with a search for lower electronic states, in our DFT code (744 atoms): 259 s on one H100.", "PBEsol relaxation of the host alone in the perfect supercell, with a search for lower electronic states, in our DFT code (288 atoms): 1,248 s on 16 vCPUs (AMD EPYC).", "PBEsol relaxation of the defect in the perfect supercell, with a search for lower electronic states, in our DFT code (288 atoms): 2,220 s on 16 vCPUs (AMD EPYC).", "PBEsol single point of the host alone in the perfect supercell, on a finer mesh, in our DFT code (288 atoms): 49 s on one H200.", "PBEsol single point of the defect in the perfect supercell, on a finer mesh, in our DFT code (288 atoms): 72 s on one H100.", "r²SCAN single point of the defect in the perfect supercell, with a search for lower electronic states, in our DFT code (288 atoms): 34 s on one H100.", "r²SCAN single point of the host alone in the perfect supercell, with a search for lower electronic states, in our DFT code (288 atoms): 2,017 s on 16 vCPUs (AMD EPYC).", "RPBE single point of the defect in the perfect supercell, with a search for lower electronic states, in our DFT code (288 atoms): 35 s on one H100.", "RPBE single point of the host alone in the perfect supercell, with a search for lower electronic states, in our DFT code (288 atoms): 1,355 s on 16 vCPUs (AMD EPYC)."]}